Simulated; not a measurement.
{"formula": "Mn2Pd8As", "space_group": "P4/mmm", "property": "plasma frequency and Fermi velocity", "method": {"name": "r²SCAN", "program": "The DFT code and BoltzTraP2 26.3.1", "known_error": "In our tests on 28 metals, its plasma frequencies missed the measured ones by 13% in the median and were mostly too high, most of all in the magnets Fe and FeSn, at 1.7 and 2.6 times the measured."}, "notes": ["BoltzTraP2 interpolated the bands from 1056 irreducible k-points. The sums over the Fermi surface are at 300 K, without spin–orbit coupling. The plasma frequency is Drude's, unscreened. All electrons are taken to have one mean free path λ, which isn't calculated. Correlations that make electrons heavier are left out.", "These are the figures of the magnetic order that is given, and can change much with that order.", "The remaining notes are on the crystal's structure and ground state.", "r²SCAN can give a metal moments that are too large, or that the real one lacks, and can choose the wrong order."], "caution": "The crystal's structure or ground state is in some doubt; see the notes after the results.", "structure": {"cell": {"a": 3.957, "c": 10.755}, "sites": [["Mn", "2g", 0, 0, 0.3232], ["Pd", "2e", 0, 0.5, 0.5], ["Pd", "2h", 0.5, 0.5, 0.3211], ["Pd", "4i", 0, 0.5, 0.1396], ["As", "1c", 0.5, 0.5, 0]], "relaxed_in": "r²SCAN", "starting_structure": "a guess, made by putting other elements into another crystal's structure, and relaxing or resizing it with learned potentials"}, "values": {"plasma_frequency_eV": 2.98, "rms_fermi_velocity_1e5_m_per_s": 4.24, "resistivity_times_mean_free_path_1e-16_ohm_m2": 26.3, "lowest_plasma_frequency_eV": 2.11, "highest_plasma_frequency_eV": 3.33, "resistivity_times_mean_free_path_along_best_axis_1e-16_ohm_m2": 21.7, "resistivity_times_mean_free_path_along_worst_axis_1e-16_ohm_m2": 45.7}, "ground_state": {"method": "r²SCAN", "program": "dft", "energy_above_hull_meV_per_atom": 3, "magnetic_order": "antiferromagnetic", "kind_of_order_is_decided_in_this_method": false}, "notes_on_the_results": {"notes": ["The plasma frequency is 3.33 eV in the ab plane and 2.11 along c, with a root mean square of 2.98. On their own k-mesh, these sums have 0.29 states per eV and atom at the Fermi level.", "The resistivity times λ is 21.7 × 10⁻¹⁶ Ω m² in the ab plane and 45.7 along c, with a harmonic mean of 26.3.", "The remaining notes are on the crystal's structure and ground state.", "The magnetic order is undecided, since the lowest states are too close to rank with confidence."]}, "run_times": {"this_property": ["r²SCAN single point with band energies, 18 runs (22 atoms, 324 k-points, spin-polarised): from 57 s (bands at 44 k-points) to 2.3 min (bands at 211 k-points) on 16 vCPUs (AMD EPYC), summing to 33 min.", "BoltzTraP2, band interpolation and Boltzmann transport, 5 runs (22 atoms, 30 bands): from 8 s (44 irreducible k-points) to 27 s (1,056 irreducible k-points) on 4 vCPUs (AMD EPYC), summing to 65 s.", "Together these used 8.8 vCPU-hours."]}}